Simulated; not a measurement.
{"formula": "Sr6Lu2Al4O15", "space_group": "C2", "property": "effective masses", "method": {"name": "r²SCAN without spin–orbit coupling or phonons, as the bare bands' conductivity masses, averaged over each edge's carriers at 300 K", "program": "The DFT code and BoltzTraP2 26.3.1", "known_error": "We have no test on bands as narrow as its holes', whose masses depend strongly on the functional, and whose real carriers often hop as small polarons, while in our tests the electrons' masses of 12 semiconductors were 8% off HSE06's."}, "notes": ["A carrier's mass is the harmonic mean over directions.", "The distance to the next band is the least at one k-point, among the states within 0.1 eV of the edge.", "r²SCAN puts lutetium's filled 4f level too high, so it may form the valence top here or mix into it, where a real crystal's doesn't.", "Coordinates of k are in the reciprocal axes of the conventional cell.", "The remaining notes are on the crystal's structure and ground state.", "The gap in r²SCAN is typically 20 to 30% too narrow, by our tests."], "caution": "Some of these results are doubtful; see the notes after them.", "values": {"electron_mass_mₑ": 0.44, "electron_masses_by_direction_mₑ": {"along b": 0.42, "at 22° from the normal to the ab plane": 0.43, "at 2° from [10−1]": 0.46}, "electron_density_of_states_mass_mₑ": 0.43, "effective_density_of_conduction_states_at_300_K_per_cm3": 7.1e+18, "conduction_bottom_at": "Γ", "distance_to_the_next_conduction_band_eV": 1.31, "hole_mass_mₑ": 9.3, "hole_masses_by_direction_mₑ": {"at 6° from the normal to the bc plane": 7.1, "along b": 9.0, "at 6° from c": 14}, "hole_density_of_states_mass_mₑ": 11, "effective_density_of_valence_states_at_300_K_per_cm3": 9.5e+20, "valence_top_at": "zone-boundary point k = (0.5, 0.5, 0)", "distance_to_the_next_valence_band_eV": 0.01}, "structure": {"cell": {"a": 17.457, "b": 5.705, "c": 7.646, "beta": 90.94}, "sites": [["Sr", "2a", 0, 0, 0], ["Sr", "2b", 0, 0.9358, 0.5], ["Sr", "4c", 0.1603, 0.5582, 0.9694], ["Sr", "4c", 0.1734, 0.5382, 0.5023], ["Lu", "4c", 0.1573, 0.0354, 0.2468], ["Al", "4c", 0.0137, 0.5, 0.2273], ["Al", "4c", 0.1912, 0.0461, 0.756], ["O", "2a", 0, 0.497, 0], ["O", "4c", 0.0466, 0.2173, 0.2742], ["O", "4c", 0.0708, 0.6114, 0.6913], ["O", "4c", 0.0881, 0.7087, 0.2575], ["O", "4c", 0.1382, 0.0315, 0.9506], ["O", "4c", 0.1599, 0.0371, 0.535], ["O", "4c", 0.2391, 0.3196, 0.2271], ["O", "4c", 0.2424, 0.3123, 0.7672]], "relaxed_in": "r²SCAN", "starting_structure": "a guess, made by putting other elements into another crystal's structure, and relaxing or resizing it with learned potentials"}, "ground_state": {"method": "r²SCAN", "program": "dft", "energy_above_hull_meV_per_atom": 0, "magnetic_order": "none"}, "notes_on_the_results": {"notes": ["HSE06 puts the valence top at zone-boundary point k = (0, 0, 0.5), so the holes' masses may differ from these."]}, "run_times": {"this_property": ["r²SCAN single point with band energies, 6 runs (27 atoms, 24 k-points): from 25 s (bands at 42 k-points) to 2.4 min (bands at 320 k-points) on 16 vCPUs (Intel Xeon), summing to 6.9 min.", "BoltzTraP2, band interpolation and Boltzmann transport (27 atoms, 12 bands, 535 irreducible k-points): 18 s on 4 vCPUs (AMD EPYC).", "Together these used 1.9 vCPU-hours."]}}